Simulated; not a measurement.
{"formula": "Ra2InTaO6", "space_group": "Fm-3m", "property": "band gap", "method": {"name": "HSE06, without phonons or spin–orbit coupling, but for the values that name the coupling", "program": "dft"}, "notes": ["The change that spin–orbit coupling makes to the gap is from HSE06 made self-consistent with it.", "The remaining notes are on the crystal's structure and ground state.", "Nearly all the compounds of Ra from which the hull is built are copies of like elements' compounds, so a missing competing phase is likelier than usual."], "values": {"band_gap_eV": 5.65, "gap_type": "indirect, but nearly direct", "valence_top_at": "Γ", "conduction_bottom_at": "X", "least_direct_gap_eV": 5.67, "least_direct_gap_at": "X", "band_gap_with_spin_orbit_eV": 5.6, "gap_type_with_spin_orbit": "indirect", "least_direct_gap_with_spin_orbit_eV": 5.65}, "structure": {"cell": {"a": 8.396}, "sites": [["Ra", "8c", 0.25, 0.25, 0.25], ["In", "4a", 0, 0, 0], ["Ta", "4b", 0.5, 0.5, 0.5], ["O", "24e", 0.2615, 0, 0]], "relaxed_in": "r²SCAN", "starting_structure": "a guess, made by putting other elements into another crystal's structure, with its cell estimated from like compounds, by learned potentials and a fit to DFT's volumes"}, "ground_state": {"method": "r²SCAN", "program": "dft", "energy_above_hull_meV_per_atom": 0, "band_gap_eV": 4.58, "band_gap_with_spin_orbit_eV": 4.55, "magnetic_order": "none"}, "notes_on_the_results": {"on_the_method": {"known_error": "In our tests on 35 oxides of early transition metals to which it gave over 4 eV, HSE06's gap was always wider than the measured one, mostly an edge of absorption, by 1.0 eV on average."}}, "run_times": {"this_property": ["HSE06 single point (10 atoms, 4×4×4 k-mesh): 6 s on 16 vCPUs (AMD EPYC).", "HSE06 single point with band energies (10 atoms, 3×3×3 k-mesh, bands at 1 k-point): 9 s on 16 vCPUs (Intel Xeon).", "HSE06+SOC single point with band energies (10 atoms, 3×3×3 k-mesh, bands at 1 k-point): 2.0 min on 32 vCPUs (Intel Xeon).", "Together these used 67 vCPU-minutes."]}}